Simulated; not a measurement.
{"material": "P6₃/mmc Re(10-10) on Fm-3m BaO(100)", "family": "metals on semiconductors and insulators", "design": {"substrate": "BaO", "film": "Re", "fit": 1}, "method": "One abrupt interface between two stoichiometric slabs in vacuum, at 0 K, with the film strained to the substrate. Indices are on the axes of each space group's standard setting. Each crystal was relaxed beforehand in r²SCAN+rVV10 in VASP. The learned potential PET-MAD ranked its faces and endings, and with D3 chose the arrangement, and but for magnetic metals and some other magnets set the film's thinning and inner displacements and each slab's far face, which DFT holds as they are. r²SCAN+rVV10 in our DFT code (PAW, 480 eV, dipole correction) relaxed up to 6 Å on each side of the interface, and the same atoms of each slab alone, for up to three pairs of endings. The values are those of the pair with the highest work of separation less the cost of its two cuts, which is the potential's less what the bare slabs gain in DFT. Band edges are those of the unstrained bulk crystals in HSE06, plus any spin–orbit shift from r²SCAN in VASP, lined up by the atoms' potentials in each slab's middle, and followed to the interface along any field there.", "check_against_measurements": {"summary": "The barriers were compared with published measurements on 249 pairs, whatever face was measured and with a pair's two barriers related by its measured gap, and were 0.45 eV off for electrons and 0.53 for holes (root mean square), with the largest misses on wide gaps. Their differences between two substrates under one metal beat predicting none, though for electrons only narrowly without the gaps of over 5 eV, but those between two metals on one substrate didn't: they were 0.44 eV off against 0.38, though 70% of those measured at 0.2 eV or more had the right sign. The works were compared with those of 62 pairs, mostly from liquid drops on ceramics or glass and then raised by 28% (the median by which the solid metals' calculated surface energies exceed their liquids' measured surface tensions), and were 0.76 J/m² too high on average, most of all on nitrides, SiC and diamond, and their differences were worse than predicting none (1.04 against 0.54 J/m²). The dipole is unchecked. Where two metals' barriers were calculated to differ by 0.65 eV or more, the measured difference was typically a third of that, so a ranking of metals is the calculation's, and may not hold in real contacts. The 25 electron barriers that were calculated at 0.6 eV or less, with 1.5 eV or more for holes, were 0.5 eV too low on average. About a fifth of the library was added after this comparison: most of its magnets, ordered alloys and semimetals, every crystal of over 24 atoms, and those with Pr, Nd or a noble gas. Eleven electron barriers with those metals, seven of them Cr's, were then 0.77 eV off, or 0.43 without Cr on BN, which was 2.2 eV too low. Three more were stopped unfinished.", "properties": {"electron barrier": {"bar": "missed, with an error in a change of substrate of 0.63 eV, against a bar of 0.40 and 1.31 for predicting no change", "least_change_taken_as_resolved": "0.65 eV"}, "hole barrier": {"bar": "missed, with an error in a change of substrate of 0.80 eV, against a bar of 0.40 and 1.71 for predicting no change", "least_change_taken_as_resolved": "0.8 eV"}}, "failed": {"a barrier's change between two metals on one substrate": "an error of 0.44 eV, against a bar of 0.40 and 0.38 for predicting no change", "work of separation": "an error in a change of 1.04 J/m², against a bar of 0.45 and 0.54 for predicting no change"}}, "known_limit": "Against measurements of liquid metals on crystals with a gap, this method's works of separation did worse than predicting no change. They are those of ideal, clean faces, and can be many times the measured ones, above all on diamond, SiC and nitrides. Our DFT code often warns that a k-mesh, which is shifted off Γ, lacks the crystal's symmetry. For 107 bulk crystals with that warning, the HSE06 gaps were within 0.1 eV of VASP's. Its effect on the slabs is untested.", "warnings": ["Nothing tests how far the two crystals would react in time, or whether this interface could be grown. Other faces, endings or oxygen contents can give very different values."], "caution": "Some of these results are doubtful; see the notes after them.", "substrate": {"formula": "BaO", "space_group": "Fm-3m", "lattice_lengths_A": [5.516, 5.516, 5.516], "face": "(100)", "cells_in_the_ending": 1, "outer_planes_before_relaxing": "BaO, BaO at 2.8 Å", "on_the_relaxed_bare_face": "each element's outermost atom lies at a depth of 0.0 Å for Ba and 0.1 Å for O", "hse06_gap_eV": 3.23, "r2scan_rvv10_gap_without_spin_orbit_coupling_eV": 2.27, "spin_orbit_coupling_included": true, "bare_ionisation_energy_eV": 4.07, "bare_electron_affinity_eV": 0.85}, "film": {"formula": "Re", "space_group": "P6_3/mmc", "lattice_lengths_A": [2.751, 2.751, 4.448], "face": "(10-10)", "cells_in_the_ending": 1, "outer_planes_before_relaxing": "Re, Re at 0.8 Å, Re at 2.4 Å", "note": "The lattice lengths are the unstrained crystal's, and the bare levels the strained film's.", "bare_work_function_eV": 4.83}, "fit": "6 cells of Re(10-10) on 5 of BaO(100), with [1-210] along [001], in 76.1 Å² and 130 atoms; the film is strained by +3.4% and +0.3% in the plane and −0.8% along its normal", "values": {"electron_barrier_eV": 0.08, "hole_barrier_eV": 3.15, "work_of_separation_J_per_m2": 1.42, "shortest_distance_across_A": 1.95, "interface_dipole_eV": 3.9}, "standard_errors": {"electron_barrier_eV": 0.2, "hole_barrier_eV": 0.2, "interface_dipole_eV": 0.2}, "definitions": {"electron_barrier_eV": "The substrate's conduction edge less the Fermi level.", "hole_barrier_eV": "The Fermi level less the substrate's valence edge.", "work_of_separation_J_per_m2": "The energy to part the interface into two relaxed slabs, with the film still strained.", "shortest_distance_across_A": "The shortest distance between an atom of the substrate and one of the film.", "interface_dipole_eV": "How far joining raises the film's levels against the substrate's, from where a common vacuum level puts them.", "standard_errors": "Rough allowances for tied endings, a field in a slab, charge in r²SCAN's bands or a semimetal's gap on the k-mesh. They aren't statistical, and leave out the method's own error."}, "search": ["the learned potential PET-MAD, with D3's dispersion, relaxed 32 placings, and has a work of separation of 1.59 J/m² for this one", "BaO ends, before relaxing and in one cell of its face, in BaO, BaO at 2.8 Å", "Re ends, before relaxing and in one cell of its face, in Re, Re at 0.8 Å, Re at 2.4 Å"], "other_endings": [], "bonding": "shortest distance across 1.95 Å (Re–O, the film's atom first); contacts within 1.17 times their covalent radii and 0.7 Å of both atoms' shortest: Re–O 3.9 per nm² at 1.95–1.98 Å, Re–Ba 9.2 per nm² at 3.01–3.71 Å", "structure": {"cell_A": [[3.901, 3.901, 0.0], [-11.702, 7.801, 0.0], [0.0, 0.0, 43.2]], "symbols": "Ba O Ba O Ba O Ba O Ba O Ba O Ba O Ba O Ba O Ba O Ba O Ba O Ba O Ba O Ba O Ba O Ba O Ba O Ba O Ba O Ba O Ba O Ba O Ba O Ba O Ba O Ba O Ba O Ba O Ba O Ba O Ba O Ba O Ba O Ba O Re Re Re Re Re Re Re Re Re Re Re Re Re Re Re Re Re Re Re Re Re Re Re Re Re Re Re Re Re Re Re Re Re Re Re Re Re Re Re Re Re Re Re Re Re Re Re Re Re Re Re Re Re Re Re Re Re Re Re Re", "substrate_atoms": 70, "positions_from_the_learned_potential_A": [[-7.8, 11.7, 6.88], [-5.86, 9.74, 7.02], [-5.85, 9.76, 9.61], [3.89, 3.9, 9.56], [3.9, 3.9, 12.39], [-5.85, 9.75, 12.39], [-5.85, 9.75, 15.15], [3.9, 3.9, 15.15], [3.9, 3.9, 17.91], [-5.85, 9.75, 17.91], [-5.83, 9.74, 20.65], [-0.11, 0.09, 20.83], [-7.66, 7.67, 23.56], [-5.88, 9.79, 23.12], [-3.9, 7.8, 6.88], [-1.96, 5.84, 7.02], [-1.95, 5.85, 9.61], [-3.91, 7.81, 9.56], [-3.9, 7.8, 12.39], [-1.95, 5.85, 12.39], [-1.95, 5.85, 15.15], [-3.9, 7.8, 15.15], [-3.9, 7.8, 17.91], [-1.95, 5.85, 17.91], [-1.96, 5.86, 20.65], [-3.9, 7.8, 20.77], [-4.02, 4.02, 23.55], [-1.89, 5.83, 23.12], [-7.8, 7.8, 6.88], [-5.86, 5.84, 7.02], [-5.85, 5.85, 9.61], [-7.81, 7.81, 9.56], [-7.8, 7.8, 12.39], [-5.85, 5.85, 12.39], [-5.85, 5.85, 15.15], [-7.8, 7.8, 15.15], [-7.8, 7.8, 17.91], [-5.85, 5.85, 17.91], [-5.85, 5.85, 20.53], [-7.77, 7.77, 20.7], [-3.89, 7.8, 23.54], [-5.81, 5.88, 24.16], [-0.0, 3.9, 6.88], [-9.76, 9.74, 7.02], [1.95, 1.95, 9.61], [-0.01, 3.9, 9.56], [-0.0, 3.9, 12.39], [1.95, 1.95, 12.39], [1.95, 1.95, 15.15], [-0.0, 3.9, 15.15], [-0.0, 3.9, 17.91], [1.95, 1.95, 17.91], [-9.72, 9.72, 20.62], [0.09, 3.8, 20.83], [-7.66, 11.58, 23.58], [-9.48, 9.47, 24.13], [-3.9, 3.9, 6.88], [-1.96, 1.94, 7.02], [-1.95, 1.95, 9.61], [-3.91, 3.9, 9.56], [-3.9, 3.9, 12.39], [-1.95, 1.95, 12.39], [-1.95, 1.95, 15.15], [-3.9, 3.9, 15.15], [-3.9, 3.9, 17.91], [-1.95, 1.95, 17.91], [-1.97, 1.97, 20.62], [-3.92, 3.93, 20.7], [-0.12, 4.04, 23.58], [-2.23, 2.21, 24.13], [-8.42, 6.52, 36.32], [-9.06, 9.12, 35.7], [-7.43, 7.5, 34.13], [-8.09, 10.1, 33.34], [-8.41, 6.52, 31.74], [-9.07, 9.12, 31.0], [-7.45, 7.51, 29.38], [-8.12, 10.08, 28.63], [-8.41, 6.55, 27.01], [-9.3, 9.33, 26.03], [-1.27, 7.17, 36.32], [-5.81, 5.87, 35.7], [-4.18, 4.25, 34.13], [-4.84, 6.85, 33.34], [-1.26, 7.17, 31.74], [-5.81, 5.87, 31.0], [-4.17, 4.24, 29.38], [-4.86, 6.82, 28.64], [-1.24, 7.18, 27.01], [-5.81, 5.87, 26.1], [1.98, 3.92, 36.32], [-2.56, 2.62, 35.7], [-0.93, 1.0, 34.13], [-1.59, 3.6, 33.34], [1.99, 3.92, 31.74], [-2.57, 2.62, 31.0], [-0.93, 0.98, 29.4], [-1.6, 3.57, 28.64], [1.95, 3.93, 27.04], [-2.36, 2.39, 26.03], [-6.47, 8.47, 36.32], [-7.11, 11.07, 35.7], [-5.48, 9.45, 34.13], [-10.04, 8.15, 33.34], [-6.46, 8.47, 31.74], [-7.11, 11.07, 30.97], [-5.48, 9.45, 29.37], [-10.02, 8.17, 28.61], [-6.42, 8.4, 27.01], [-7.09, 10.92, 26.52], [-3.22, 5.22, 36.32], [-3.86, 7.82, 35.7], [-2.23, 6.2, 34.13], [-6.79, 4.9, 33.34], [-3.21, 5.22, 31.74], [-3.86, 7.83, 30.98], [-2.24, 6.21, 29.37], [-6.76, 4.93, 28.63], [-3.28, 5.27, 27.01], [-3.83, 7.85, 26.53], [0.03, 1.97, 36.32], [-0.61, 4.57, 35.7], [1.02, 2.95, 34.13], [0.36, 5.55, 33.34], [0.04, 1.97, 31.74], [-0.62, 4.58, 30.97], [1.0, 2.95, 29.4], [0.39, 5.57, 28.62], [0.04, 1.93, 27.04], [-0.76, 4.59, 26.52]], "relaxed_positions_A": [[-7.8, 11.7, 6.88], [-5.86, 9.74, 7.02], [-5.85, 9.76, 9.61], [3.89, 3.9, 9.56], [3.9, 3.9, 12.39], [-5.85, 9.75, 12.39], [-5.85, 9.75, 15.15], [3.9, 3.9, 15.15], [3.9, 3.9, 17.91], [-5.85, 9.75, 17.91], [-5.84, 9.74, 20.64], [-0.11, 0.11, 20.75], [-7.67, 7.68, 23.56], [-5.87, 9.79, 23.07], [-3.9, 7.8, 6.88], [-1.96, 5.84, 7.02], [-1.95, 5.85, 9.61], [-3.91, 7.81, 9.56], [-3.9, 7.8, 12.39], [-1.95, 5.85, 12.39], [-1.95, 5.85, 15.15], [-3.9, 7.8, 15.15], [-3.9, 7.8, 17.91], [-1.95, 5.85, 17.91], [-1.96, 5.86, 20.64], [-3.9, 7.8, 20.7], [-4.03, 4.02, 23.56], [-1.9, 5.84, 23.07], [-7.8, 7.8, 6.88], [-5.86, 5.84, 7.02], [-5.85, 5.85, 9.61], [-7.81, 7.81, 9.56], [-7.8, 7.8, 12.39], [-5.85, 5.85, 12.39], [-5.85, 5.85, 15.15], [-7.8, 7.8, 15.15], [-7.8, 7.8, 17.91], [-5.85, 5.85, 17.91], [-5.85, 5.85, 20.59], [-7.76, 7.77, 20.6], [-3.9, 7.8, 23.53], [-5.85, 5.85, 24.09], [-0.0, 3.9, 6.88], [-9.76, 9.74, 7.02], [1.95, 1.95, 9.61], [-0.01, 3.9, 9.56], [0.0, 3.9, 12.39], [1.95, 1.95, 12.39], [1.95, 1.95, 15.15], [0.0, 3.9, 15.15], [0.0, 3.9, 17.91], [1.95, 1.95, 17.91], [-9.72, 9.72, 20.69], [0.11, 3.79, 20.75], [-7.66, 11.58, 23.6], [-9.47, 9.49, 24.07], [-3.9, 3.9, 6.88], [-1.96, 1.94, 7.02], [-1.95, 1.95, 9.61], [-3.91, 3.9, 9.56], [-3.9, 3.9, 12.39], [-1.95, 1.95, 12.39], [-1.95, 1.95, 15.15], [-3.9, 3.9, 15.15], [-3.9, 3.9, 17.91], [-1.95, 1.95, 17.91], [-1.98, 1.98, 20.69], [-3.93, 3.94, 20.6], [-0.12, 4.04, 23.6], [-2.2, 2.23, 24.08], [-8.44, 6.51, 36.29], [-9.09, 9.11, 35.68], [-7.46, 7.48, 34.1], [-8.11, 10.08, 33.31], [-8.44, 6.5, 31.72], [-9.1, 9.11, 30.96], [-7.46, 7.47, 29.35], [-8.15, 10.04, 28.61], [-8.42, 6.51, 26.98], [-9.29, 9.32, 26.02], [-1.29, 7.16, 36.29], [-5.84, 5.86, 35.68], [-4.21, 4.23, 34.1], [-4.86, 6.83, 33.31], [-1.29, 7.15, 31.72], [-5.84, 5.86, 30.97], [-4.22, 4.24, 29.35], [-4.89, 6.8, 28.61], [-1.29, 7.18, 26.98], [-5.85, 5.85, 26.06], [1.96, 3.91, 36.29], [-2.58, 2.61, 35.68], [-0.96, 0.98, 34.1], [-1.61, 3.58, 33.31], [1.96, 3.9, 31.72], [-2.58, 2.6, 30.96], [-0.94, 0.95, 29.37], [-1.65, 3.55, 28.61], [1.97, 3.9, 27.02], [-2.38, 2.4, 26.01], [-6.49, 8.46, 36.29], [-7.14, 11.06, 35.68], [-5.51, 9.43, 34.1], [-10.06, 8.13, 33.31], [-6.49, 8.46, 31.72], [-7.13, 11.05, 30.94], [-5.53, 9.44, 29.34], [-10.03, 8.16, 28.6], [-6.5, 8.46, 26.98], [-7.08, 11.02, 26.5], [-3.24, 5.21, 36.29], [-3.88, 7.81, 35.68], [-2.26, 6.18, 34.1], [-6.81, 4.88, 33.31], [-3.24, 5.2, 31.72], [-3.89, 7.81, 30.94], [-2.25, 6.17, 29.34], [-6.78, 4.92, 28.62], [-3.23, 5.18, 26.98], [-3.9, 7.79, 26.54], [0.01, 1.96, 36.29], [-0.63, 4.56, 35.68], [0.99, 2.93, 34.1], [0.34, 5.53, 33.31], [0.01, 1.95, 31.72], [-0.64, 4.56, 30.94], [0.96, 2.96, 29.37], [0.37, 5.57, 28.6], [0.0, 1.96, 27.02], [-0.67, 4.62, 26.5]], "largest_force_eV_per_A": 0.03}, "notes_on_the_results": {"warnings": ["The Fermi level has reached r²SCAN's own conduction band, whose carriers hold it back, so the barriers are less sure. The edges are read just behind the relaxed atoms."]}, "run_times": ["structure search with the learned potential PET-MAD and D3 (130 atoms): 157 s on 16 vCPUs (AMD EPYC).", "r²SCAN+rVV10 potentials and edges of a bulk crystal in our DFT code (2 atoms): 4 s on 16 vCPUs (AMD EPYC).", "HSE06 band edges of a bulk crystal in our DFT code (2 atoms): 5 s on 16 vCPUs (AMD EPYC).", "r²SCAN+rVV10 relaxation of a slab in our DFT code, 3 runs (60 to 130 atoms): 76 to 1,785 s each on 16 vCPUs (AMD EPYC, Intel Xeon).", "r²SCAN+rVV10 single point of a slab in our DFT code, 3 runs (60 to 130 atoms): 45 to 307 s each on 16 vCPUs (AMD EPYC, Intel Xeon)."]}